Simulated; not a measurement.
{"formula": "La2In2Sn", "space_group": "Cmcm", "property": "orbital make-up of the electronic states", "method": {"name": "r²SCAN, with Löwdin's projections of the states", "program": "our DFT code", "known_error": "In our tests on 61 crystals, our DFT code and VASP agreed within 0.05 eV on a centre and 1 point on a share nine times in ten, but another choice of orbitals often changes a share by 10 to 60% of itself, and typically moves a centre by 0.1 eV, or by 0.3 for an early metal's d and 0.7 for a metal's p."}, "notes": ["Our DFT code projects the states on free atoms' orbitals, made orthogonal by Löwdin's method, and our own script averages over energy, so counts and shares are approximate.", "A shell's centre is the mean energy of the middle 80% of its filled states, over all its element's atoms, and its marks are the means around their 10% and 90% points. Its count includes its share of the bonds, so a formally empty shell has one too.", "Energies are from the Fermi level, and states are counted down to −12 eV, or −17 for La 5d, In 5s, In 5p, Sn 5s and Sn 5p. A shell may have gaps between its marks, so its centre is a mean and needn't be a level. Weight in a distant band can pull a mark far out, and the centre too.", "Densities of states are of both spins, and are converged to about 5%, except beside narrow peaks and in dips. Those at the Fermi level are averaged over about 0.1 eV, so beside a steep edge they take in its tail.", "The rest of the states lies in shells that aren't named, such as most elements' outer s, or in no orbital, as between the atoms. Most metals' empty p shells aren't projected on, so their neighbours' counts and shares take in part of that weight.", "The d shell of La is wide enough to take in part of the neighbours' states, so its weight in the filled states and at the Fermi level can be too high.", "The f shell of La is empty in the free atom, so its count is mixed in from other states, and its weight in the filled states and at the Fermi level depends much on the projection.", "These states are calculated without spin–orbit coupling, which would split In 5p and Sn 5p."], "caution": "The crystal's structure or ground state is in some doubt; see the notes after the results.", "structure": {"cell": {"a": 4.507, "b": 28.83, "c": 4.763}, "sites": [["La", "4c", 0, 0.0737, 0.25], ["La", "4c", 0, 0.704, 0.25], ["In", "4c", 0, 0.3815, 0.25], ["In", "4c", 0, 0.4766, 0.25], ["Sn", "4c", 0, 0.8204, 0.25]], "relaxed_in": "r²SCAN", "starting_structure": "a guess, made by putting other elements into a structure that a learned potential had relaxed, and scaling its cell"}, "values": {"filled_shells": {"La 5d": {"electrons_per_atom": 2.1, "centre_eV": -1.58, "lower_mark_eV": -5.7, "upper_mark_eV": -0.2}, "La 4f": {"electrons_per_atom": 0.1, "centre_eV": -1.3, "lower_mark_eV": -4.0, "upper_mark_eV": -0.2}, "In 5s": {"electrons_per_atom": 1.0, "centre_eV": -6.09, "lower_mark_eV": -8.2, "upper_mark_eV": -3.2}, "In 5p": {"electrons_per_atom": 2.2, "centre_eV": -2.31, "lower_mark_eV": -6.6, "upper_mark_eV": -0.5}, "Sn 5s": {"electrons_per_atom": 1.3, "centre_eV": -7.41, "lower_mark_eV": -8.5, "upper_mark_eV": -4.4}, "Sn 5p": {"electrons_per_atom": 2.9, "centre_eV": -2.08, "lower_mark_eV": -4.6, "upper_mark_eV": -1.0}}, "states_at_the_fermi_level_per_eV_per_atom": 0.5, "mean_states_per_eV_per_atom_in_ranges_from_the_fermi_level": {"−1.5 to 0 eV": 0.7, "−0.3 to 0 eV": 0.55, "0 to 0.3 eV": 0.55, "0 to 1.5 eV": 0.79}, "shares_at_the_fermi_level_percent": {"La 5d": 64, "In 5p": 21, "Sn 5p": 6, "La 4f": 5, "In 5s": 2, "the rest": 3}, "states_at_the_fermi_level_per_eV_per_atom_of_its_element": {"La 5d": 0.79, "La 4f": 0.063, "In 5s": 0.021, "In 5p": 0.26, "Sn 5s": 0.005, "Sn 5p": 0.14}}, "ground_state": {"method": "r²SCAN", "program": "our DFT code", "energy_above_hull_meV_per_atom": 26, "magnetic_order": "ferromagnetic", "kind_of_order_is_decided_in_this_method": false}, "notes_on_the_results": {"notes": ["Within 1.5 eV of the Fermi level the density of states, per eV and atom and averaged over about 0.1 eV, is highest (2.48) at the upper end of that range. Within 1.5 eV of the Fermi level it is lowest (0.43) at +0.55 eV.", "The remaining notes are on the crystal's structure and ground state.", "The magnetic order is undecided, since a rougher run with opposed spins, which are slight within the atomic spheres, ended near or below parallel spins and wasn't followed up. DFT often gives a metal weak moments that the real one lacks, so this one's may not be real."]}, "run_times": {"this_property": ["Our DFT code, r²SCAN single point with density of states (10 atoms, 8×8×8 k-mesh, 3,150-point k-mesh for the density of states, spin-polarised): 3.2 min on 16 vCPUs (AMD EPYC)."]}}